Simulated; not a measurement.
{"material": "I4₁/amd ZrSiO₄(100) on Fm-3m BaF₂(110)", "family": "junctions of semiconductors and insulators", "design": {"substrate": "BaF2", "film": "ZrSiO4", "fit": 1}, "method": "One abrupt interface between two stoichiometric slabs in vacuum, at 0 K, with the film strained to the substrate. Indices are on the axes of each space group's standard setting. Each crystal was relaxed beforehand in r²SCAN+rVV10 in VASP. The learned potential PET-MAD ranked its faces and endings, and with D3 chose the arrangement, and but for magnetic metals and some other magnets set the film's thinning and inner displacements and each slab's far face, which DFT holds as they are. r²SCAN+rVV10 in our DFT code (PAW, 480 eV, dipole correction) relaxed up to 6 Å on each side of the interface, and the same atoms of each slab alone, for up to three pairs of endings. The values are those of the pair with the highest work of separation less the cost of its two cuts, which is the potential's less what the bare slabs gain in DFT. Band edges are those of the unstrained bulk crystals in HSE06, plus any spin–orbit shift from r²SCAN in VASP, lined up by the atoms' potentials in each slab's middle, and followed to the interface along any field there.", "check_against_measurements": {"summary": "The valence offsets were compared with published measurements on 103 pairs, whatever face was measured, and the conduction offsets on 40, many of them derived from measured gaps. They were 0.91 and 0.93 eV off (root mean square). Half of the valence offsets were within 0.38 eV, but 19 missed by over 1 eV, and the worst by 3.9 eV. Sorted afterwards, those with a face that is said to be made neutral by a partly filled plane, or with a warning of a field, did no better than predicting no change, and those with a gap of over 6 eV were about 1.2 eV off. The work and the dipole are unchecked. About a fifth of the library was added after this comparison: most of its magnets, ordered alloys and semimetals, every crystal of over 24 atoms, and those with Pr, Nd or a noble gas.", "properties": {"valence offset": {"bar": "missed, with a mean error in a change of 0.92 eV, against a bar of 0.35 and 1.76 for predicting no change", "least_change_taken_as_resolved": "0.95 eV"}, "conduction offset": {"bar": "missed, with a mean error in a change of 0.70 eV, against a bar of 0.35 and 1.42 for predicting no change", "least_change_taken_as_resolved": "0.95 eV"}}}, "known_limit": "Our DFT code often warns that a k-mesh, which is shifted off Γ, lacks the crystal's symmetry. For 107 bulk crystals with that warning, the HSE06 gaps were within 0.1 eV of VASP's. Its effect on the slabs is untested.", "warnings": ["Nothing tests how far the two crystals would react in time, or whether this interface could be grown. Other faces, endings or oxygen contents can give very different values."], "caution": "Some of these results are doubtful; see the notes after them.", "substrate": {"formula": "BaF2", "space_group": "Fm-3m", "lattice_lengths_A": [6.155, 6.155, 6.155], "face": "(110)", "cells_in_the_ending": 1, "outer_planes_before_relaxing": "BaF₂, BaF₂ at 2.2 Å", "on_the_relaxed_bare_face": "each element's outermost atom lies at a depth of 0.0 Å for F and 0.1 Å for Ba", "hse06_gap_eV": 8.84, "r2scan_rvv10_gap_without_spin_orbit_coupling_eV": 7.31, "spin_orbit_coupling_included": true, "bare_ionisation_energy_eV": 8.22, "bare_electron_affinity_eV": -0.61}, "film": {"formula": "ZrSiO4", "space_group": "I4_1/amd", "lattice_lengths_A": [6.605, 6.605, 5.99], "face": "(100)", "cells_in_the_ending": 1, "outer_planes_before_relaxing": "O₂, Zr₂Si₂O₄ at 1.2 Å, O₂ at 2.4 Å", "on_the_relaxed_bare_face": "each element's outermost atom lies at a depth of 0.0 Å for O, 1.0 Å for Si and 1.2 Å for Zr", "note": "The lattice lengths are the unstrained crystal's, and the bare levels the strained film's.", "hse06_gap_eV": 6.49, "r2scan_rvv10_gap_without_spin_orbit_coupling_eV": 5.27, "spin_orbit_coupling_included": true, "bare_ionisation_energy_eV": 8.96, "bare_electron_affinity_eV": 2.47}, "fit": "2 cells of ZrSiO₄(100) on 3 of BaF₂(110), with [001] along [001], in 80.4 Å² and 225 atoms; the film is strained by +2.8% and −1.2% in the plane and −0.6% along its normal", "values": {"valence_offset_eV": 1.54, "conduction_offset_eV": -0.8, "work_of_separation_J_per_m2": 1.01, "shortest_distance_across_A": 2.07, "interface_dipole_eV": 2.28, "alignment": "straddling (type I), with the lower conduction edge in ZrSiO₄ and the higher valence edge in ZrSiO₄"}, "standard_errors": {}, "definitions": {"valence_offset_eV": "The film's valence edge less the substrate's.", "conduction_offset_eV": "The film's conduction edge less the substrate's.", "work_of_separation_J_per_m2": "The energy to part the interface into two relaxed slabs, with the film still strained.", "shortest_distance_across_A": "The shortest distance between an atom of the substrate and one of the film.", "interface_dipole_eV": "How far joining raises the film's levels against the substrate's, from where a common vacuum level puts them."}, "search": ["the learned potential PET-MAD, with D3's dispersion, relaxed 32 placings, and has a work of separation of 1.05 J/m² for this one", "BaF₂ ends, before relaxing and in one cell of its face, in BaF₂, BaF₂ at 2.2 Å", "ZrSiO₄ ends, before relaxing and in one cell of its face, in O₂, Zr₂Si₂O₄ at 1.2 Å, O₂ at 2.4 Å"], "other_endings": [], "bonding": "shortest distance across 2.07 Å (Zr–F, the film's atom first); contacts within 1.17 times their covalent radii and 0.7 Å of both atoms' shortest: Zr–F 3.7 per nm² at 2.07–2.12 Å, O–Ba 8.7 per nm² at 2.46–3.13 Å, Si–Ba 2.5 per nm² at 3.36–3.41 Å", "structure": {"cell_A": [[0.0, 6.155, 0.0], [-13.057, 0.0, 0.0], [0.0, 0.0, 51.2]], "symbols": "Ba F F Ba F F Ba F F Ba F F Ba F F Ba F F Ba F F Ba F F Ba F F Ba F F Ba F F Ba F F Ba F F Ba F F Ba F F Ba F F Ba F F Ba F F Ba F F Ba F F Ba F F Ba F F Ba F F Ba F F Ba F F Ba F F Ba F F O O Zr Zr Si Si O O O O O O O O Zr Zr Si Si O O O O O O O O Zr Zr Si Si O O O O O O O O Zr Zr Si Si O O O O O O O O Zr Zr Si Si O O O O O O O O Zr Zr Si Si O O O O O O O O Zr Zr Si Si O O O O O O O O Zr Zr Si Si O O O O O O O O Zr Zr Si Si O O O O O O O O Zr Zr Si Si O O O O O O O O Zr Zr Si Si O O O O O O O O Zr Zr Si Si O O O O O O", "substrate_atoms": 81, "positions_from_the_learned_potential_A": [[-8.71, 0.0, 6.68], [-6.53, 1.42, 6.6], [-6.53, 4.73, 6.59], [-6.53, 3.08, 8.66], [-8.71, 4.63, 8.74], [-8.7, 1.53, 8.74], [-8.71, 0.0, 10.93], [-6.53, 1.55, 10.9], [-6.53, 4.61, 10.9], [-6.53, 3.08, 13.1], [-8.7, 4.62, 13.1], [-8.7, 1.54, 13.1], [-8.7, 0.0, 15.27], [-6.53, 1.54, 15.27], [-6.53, 4.62, 15.27], [-6.53, 3.08, 17.45], [-8.7, 4.62, 17.45], [-8.7, 1.54, 17.45], [-8.74, 6.13, 19.68], [-6.54, 1.51, 19.6], [-6.56, 4.59, 19.64], [-6.54, 2.97, 21.73], [-8.67, 4.49, 21.99], [-8.72, 1.64, 21.75], [-8.94, 0.06, 23.88], [-6.59, 0.57, 23.01], [-4.65, 4.15, 25.1], [-4.35, 0.0, 6.68], [-2.18, 1.42, 6.6], [-2.18, 4.73, 6.59], [-2.18, 3.08, 8.66], [-4.35, 4.63, 8.74], [-4.35, 1.53, 8.74], [-4.35, 0.0, 10.93], [-2.18, 1.55, 10.9], [-2.18, 4.61, 10.9], [-2.18, 3.08, 13.1], [-4.35, 4.62, 13.1], [-4.35, 1.54, 13.1], [-4.35, 0.0, 15.27], [-2.18, 1.54, 15.27], [-2.18, 4.62, 15.27], [-2.18, 3.08, 17.45], [-4.35, 4.62, 17.45], [-4.35, 1.54, 17.45], [-4.32, 0.0, 19.62], [-2.15, 1.6, 19.63], [-2.16, 4.63, 19.59], [-2.14, 3.22, 21.77], [-4.48, 4.52, 21.72], [-4.26, 1.73, 21.65], [-4.21, 0.09, 23.61], [-2.06, 5.84, 22.45], [-1.3, 3.75, 24.94], [-0.0, 0.0, 6.68], [-10.88, 1.42, 6.6], [-10.88, 4.73, 6.59], [-10.88, 3.08, 8.66], [-0.0, 4.63, 8.74], [-13.06, 1.53, 8.74], [-0.0, 0.0, 10.93], [-10.88, 1.55, 10.9], [-10.88, 4.61, 10.9], [-10.88, 3.08, 13.1], [0.0, 4.62, 13.1], [0.0, 1.54, 13.1], [0.0, 0.0, 15.27], [-10.88, 1.54, 15.27], [-10.88, 4.62, 15.27], [-10.88, 3.08, 17.45], [0.0, 4.62, 17.45], [0.0, 1.54, 17.45], [-0.0, 0.03, 19.74], [-10.89, 1.55, 19.61], [-10.85, 4.57, 19.65], [-10.9, 3.0, 21.77], [-12.93, 4.48, 21.77], [-0.1, 1.7, 21.93], [-13.01, 6.05, 23.91], [-10.95, 0.31, 22.48], [-10.97, 4.3, 24.91], [-1.28, 3.47, 44.61], [-4.54, 4.43, 44.61], [-4.54, 0.01, 43.4], [-1.27, 1.74, 43.41], [-1.27, 4.7, 43.56], [-4.54, 3.21, 43.56], [-2.46, 5.86, 43.58], [-3.36, 2.05, 43.58], [-0.09, 5.86, 43.58], [-12.25, 2.05, 43.58], [-4.54, 4.21, 42.22], [-1.27, 3.7, 42.22], [-4.54, 0.52, 41.39], [-1.27, 1.23, 41.39], [-1.27, 3.21, 40.18], [-4.54, 4.7, 40.18], [-4.54, 1.63, 40.18], [-1.27, 0.12, 40.18], [-12.28, 2.73, 40.17], [-0.06, 5.19, 40.17], [-3.33, 2.73, 40.17], [-2.48, 5.19, 40.18], [-1.27, 1.2, 38.96], [-4.54, 0.56, 38.96], [-1.28, 3.63, 38.11], [-4.53, 4.28, 38.11], [-4.54, 0.11, 36.89], [-1.27, 1.64, 36.89], [-1.27, 4.72, 36.89], [-4.54, 3.19, 36.89], [-2.48, 5.82, 36.89], [-3.33, 2.1, 36.89], [-0.06, 5.82, 36.9], [-12.27, 2.09, 36.9], [-4.54, 4.28, 35.68], [-1.27, 3.63, 35.68], [-4.54, 0.56, 34.82], [-1.27, 1.2, 34.82], [-1.27, 3.19, 33.61], [-4.54, 4.72, 33.61], [-4.54, 1.64, 33.61], [-1.27, 0.11, 33.61], [-12.27, 2.74, 33.61], [-0.07, 5.17, 33.61], [-3.33, 2.74, 33.61], [-2.48, 5.17, 33.61], [-1.27, 1.2, 32.39], [-4.54, 0.56, 32.39], [-1.28, 3.63, 31.54], [-4.53, 4.28, 31.54], [-4.52, 0.09, 30.36], [-1.27, 1.65, 30.31], [-1.26, 4.71, 30.3], [-4.54, 3.18, 30.33], [-2.47, 5.81, 30.32], [-3.33, 2.1, 30.34], [-0.06, 5.81, 30.31], [-12.26, 2.11, 30.3], [-4.55, 4.28, 29.13], [-1.25, 3.63, 29.08], [-4.55, 0.58, 28.36], [-1.26, 1.19, 28.26], [-1.29, 3.14, 26.93], [-4.53, 4.76, 27.08], [-4.55, 1.65, 27.13], [-1.3, 0.14, 27.02], [-12.26, 2.78, 26.97], [-0.06, 5.21, 26.89], [-3.35, 2.75, 27.08], [-2.48, 5.16, 27.03], [-1.35, 1.21, 25.81], [-11.02, 0.61, 25.75], [-7.8, 3.47, 44.61], [-11.07, 4.43, 44.61], [-11.07, 0.01, 43.4], [-7.8, 1.74, 43.41], [-7.8, 4.7, 43.56], [-11.07, 3.21, 43.56], [-8.98, 5.86, 43.58], [-9.88, 2.05, 43.58], [-6.62, 5.86, 43.58], [-5.72, 2.05, 43.58], [-11.07, 4.21, 42.22], [-7.8, 3.7, 42.22], [-11.07, 0.52, 41.39], [-7.8, 1.23, 41.39], [-7.8, 3.21, 40.18], [-11.07, 4.7, 40.18], [-11.07, 1.63, 40.18], [-7.8, 0.12, 40.18], [-5.75, 2.73, 40.17], [-6.59, 5.19, 40.17], [-9.86, 2.73, 40.17], [-9.01, 5.19, 40.18], [-7.8, 1.2, 38.96], [-11.07, 0.56, 38.96], [-7.81, 3.63, 38.11], [-11.06, 4.28, 38.11], [-11.06, 0.11, 36.89], [-7.8, 1.64, 36.89], [-7.8, 4.72, 36.89], [-11.07, 3.19, 36.89], [-9.01, 5.82, 36.89], [-9.86, 2.1, 36.89], [-6.59, 5.82, 36.9], [-5.75, 2.09, 36.9], [-11.07, 4.28, 35.68], [-7.8, 3.63, 35.68], [-11.07, 0.56, 34.82], [-7.8, 1.2, 34.82], [-7.8, 3.19, 33.61], [-11.07, 4.72, 33.61], [-11.06, 1.64, 33.61], [-7.8, 0.11, 33.61], [-5.74, 2.74, 33.61], [-6.6, 5.17, 33.61], [-9.86, 2.74, 33.61], [-9.01, 5.17, 33.61], [-7.8, 1.2, 32.39], [-11.07, 0.56, 32.39], [-7.81, 3.63, 31.54], [-11.06, 4.28, 31.54], [-11.08, 0.13, 30.31], [-7.8, 1.63, 30.37], [-7.81, 4.74, 30.36], [-11.06, 3.21, 30.3], [-9.02, 5.82, 30.35], [-9.86, 2.11, 30.31], [-6.6, 5.81, 30.35], [-5.76, 2.11, 30.34], [-11.05, 4.31, 29.08], [-7.84, 3.64, 29.13], [-11.04, 0.57, 28.21], [-7.83, 1.16, 28.32], [-7.79, 3.15, 27.18], [-11.07, 4.77, 26.98], [-11.06, 1.66, 26.97], [-7.78, 0.16, 27.02], [-5.77, 2.75, 27.15], [-6.63, 5.14, 27.0], [-9.85, 2.79, 27.01], [-8.97, 5.18, 26.82], [-7.78, 1.34, 25.91], [-4.59, 0.54, 25.99]], "relaxed_positions_A": [[-8.71, 0.0, 6.68], [-6.53, 1.42, 6.6], [-6.53, 4.73, 6.59], [-6.53, 3.08, 8.66], [-8.71, 4.63, 8.74], [-8.7, 1.53, 8.74], [-8.71, 0.0, 10.93], [-6.53, 1.55, 10.9], [-6.53, 4.61, 10.9], [-6.53, 3.08, 13.1], [-8.7, 4.62, 13.1], [-8.7, 1.54, 13.1], [-8.7, 0.0, 15.27], [-6.53, 1.54, 15.27], [-6.53, 4.62, 15.27], [-6.53, 3.08, 17.45], [-8.7, 4.62, 17.45], [-8.7, 1.54, 17.45], [-8.74, 6.12, 19.67], [-6.54, 1.5, 19.61], [-6.57, 4.58, 19.64], [-6.54, 2.97, 21.71], [-8.67, 4.48, 21.99], [-8.72, 1.64, 21.76], [-8.94, 0.05, 23.86], [-6.59, 0.55, 22.99], [-4.65, 4.15, 25.09], [-4.35, 0.0, 6.68], [-2.18, 1.42, 6.6], [-2.18, 4.73, 6.59], [-2.18, 3.08, 8.66], [-4.35, 4.63, 8.74], [-4.35, 1.53, 8.74], [-4.35, 0.0, 10.93], [-2.18, 1.55, 10.9], [-2.18, 4.61, 10.9], [-2.18, 3.08, 13.1], [-4.35, 4.62, 13.1], [-4.35, 1.54, 13.1], [-4.35, 0.0, 15.27], [-2.18, 1.54, 15.27], [-2.18, 4.62, 15.27], [-2.18, 3.08, 17.45], [-4.35, 4.62, 17.45], [-4.35, 1.54, 17.45], [-4.32, 0.0, 19.6], [-2.15, 1.6, 19.64], [-2.16, 4.62, 19.6], [-2.14, 3.22, 21.76], [-4.48, 4.52, 21.72], [-4.27, 1.73, 21.63], [-4.21, 0.1, 23.59], [-2.06, 5.85, 22.45], [-1.3, 3.76, 24.95], [-0.0, 0.0, 6.68], [-10.88, 1.42, 6.6], [-10.88, 4.73, 6.59], [-10.88, 3.08, 8.66], [-0.0, 4.63, 8.74], [-13.06, 1.53, 8.74], [-0.0, 0.0, 10.93], [-10.88, 1.55, 10.9], [-10.88, 4.61, 10.9], [-10.88, 3.08, 13.1], [0.0, 4.62, 13.1], [0.0, 1.54, 13.1], [0.0, 0.0, 15.27], [-10.88, 1.54, 15.27], [-10.88, 4.62, 15.27], [-10.88, 3.08, 17.45], [0.0, 4.62, 17.45], [0.0, 1.54, 17.45], [-0.0, 0.03, 19.73], [-10.89, 1.55, 19.61], [-10.86, 4.57, 19.66], [-10.9, 2.99, 21.76], [-12.93, 4.48, 21.76], [-0.1, 1.69, 21.93], [-13.0, 6.03, 23.89], [-10.95, 0.3, 22.46], [-10.98, 4.29, 24.92], [-1.28, 3.48, 44.6], [-4.54, 4.43, 44.6], [-4.54, 0.01, 43.4], [-1.27, 1.74, 43.4], [-1.27, 4.7, 43.56], [-4.54, 3.21, 43.56], [-2.46, 5.86, 43.58], [-3.36, 2.05, 43.58], [-0.09, 5.86, 43.58], [-12.25, 2.05, 43.58], [-4.54, 4.21, 42.22], [-1.27, 3.7, 42.21], [-4.54, 0.52, 41.39], [-1.27, 1.23, 41.38], [-1.27, 3.21, 40.17], [-4.54, 4.7, 40.17], [-4.54, 1.63, 40.18], [-1.27, 0.12, 40.17], [-12.28, 2.73, 40.17], [-0.06, 5.19, 40.17], [-3.33, 2.73, 40.17], [-2.48, 5.19, 40.17], [-1.27, 1.2, 38.96], [-4.54, 0.56, 38.96], [-1.28, 3.63, 38.11], [-4.53, 4.28, 38.1], [-4.54, 0.11, 36.89], [-1.27, 1.64, 36.89], [-1.27, 4.72, 36.89], [-4.54, 3.19, 36.89], [-2.48, 5.82, 36.89], [-3.33, 2.1, 36.89], [-0.06, 5.82, 36.89], [-12.28, 2.09, 36.89], [-4.54, 4.28, 35.68], [-1.27, 3.63, 35.68], [-4.54, 0.56, 34.82], [-1.27, 1.2, 34.82], [-1.27, 3.19, 33.61], [-4.54, 4.72, 33.61], [-4.54, 1.64, 33.61], [-1.27, 0.11, 33.61], [-12.27, 2.74, 33.6], [-0.07, 5.18, 33.6], [-3.33, 2.74, 33.61], [-2.48, 5.17, 33.61], [-1.27, 1.2, 32.39], [-4.54, 0.56, 32.39], [-1.28, 3.63, 31.54], [-4.53, 4.28, 31.54], [-4.52, 0.09, 30.35], [-1.27, 1.65, 30.3], [-1.26, 4.71, 30.3], [-4.54, 3.19, 30.33], [-2.47, 5.81, 30.32], [-3.33, 2.1, 30.34], [-0.05, 5.81, 30.31], [-12.27, 2.11, 30.3], [-4.55, 4.29, 29.12], [-1.25, 3.63, 29.07], [-4.55, 0.59, 28.36], [-1.26, 1.18, 28.26], [-1.29, 3.15, 26.93], [-4.53, 4.76, 27.07], [-4.55, 1.66, 27.12], [-1.3, 0.14, 27.01], [-12.27, 2.78, 26.97], [-0.06, 5.22, 26.9], [-3.35, 2.75, 27.08], [-2.48, 5.16, 27.03], [-1.34, 1.21, 25.81], [-11.03, 0.61, 25.75], [-7.8, 3.48, 44.6], [-11.07, 4.43, 44.6], [-11.07, 0.01, 43.4], [-7.8, 1.74, 43.4], [-7.8, 4.7, 43.56], [-11.07, 3.21, 43.56], [-8.98, 5.86, 43.58], [-9.89, 2.05, 43.58], [-6.62, 5.86, 43.58], [-5.72, 2.05, 43.58], [-11.07, 4.21, 42.22], [-7.8, 3.7, 42.21], [-11.07, 0.52, 41.39], [-7.8, 1.23, 41.38], [-7.8, 3.21, 40.17], [-11.07, 4.7, 40.17], [-11.07, 1.63, 40.18], [-7.8, 0.12, 40.17], [-5.75, 2.73, 40.17], [-6.59, 5.19, 40.17], [-9.86, 2.73, 40.17], [-9.01, 5.19, 40.17], [-7.8, 1.2, 38.96], [-11.07, 0.56, 38.96], [-7.81, 3.63, 38.11], [-11.06, 4.28, 38.1], [-11.06, 0.11, 36.89], [-7.8, 1.64, 36.89], [-7.8, 4.72, 36.89], [-11.07, 3.19, 36.89], [-9.01, 5.82, 36.89], [-9.86, 2.1, 36.89], [-6.59, 5.82, 36.89], [-5.75, 2.09, 36.89], [-11.07, 4.28, 35.68], [-7.8, 3.63, 35.68], [-11.07, 0.56, 34.82], [-7.8, 1.2, 34.82], [-7.8, 3.19, 33.61], [-11.07, 4.72, 33.61], [-11.06, 1.64, 33.61], [-7.8, 0.11, 33.61], [-5.74, 2.74, 33.6], [-6.6, 5.18, 33.6], [-9.86, 2.74, 33.61], [-9.01, 5.17, 33.61], [-7.8, 1.2, 32.39], [-11.07, 0.56, 32.39], [-7.81, 3.63, 31.54], [-11.06, 4.28, 31.54], [-11.08, 0.14, 30.3], [-7.8, 1.64, 30.36], [-7.81, 4.74, 30.35], [-11.06, 3.21, 30.3], [-9.02, 5.82, 30.35], [-9.85, 2.11, 30.31], [-6.6, 5.81, 30.35], [-5.77, 2.11, 30.35], [-11.05, 4.31, 29.08], [-7.84, 3.65, 29.13], [-11.04, 0.58, 28.21], [-7.82, 1.16, 28.31], [-7.79, 3.16, 27.18], [-11.07, 4.78, 26.98], [-11.06, 1.67, 26.96], [-7.78, 0.16, 27.01], [-5.77, 2.76, 27.15], [-6.63, 5.15, 27.0], [-9.85, 2.79, 27.01], [-8.97, 5.19, 26.82], [-7.78, 1.35, 25.9], [-4.59, 0.54, 25.98]], "largest_force_eV_per_A": 0.067}, "notes_on_the_results": {"warnings": ["The joined cell has rearranged, moving an atom of F in BaF₂ by 2.4 Å, and another search could end elsewhere.", "The crystals have begun to react or mix, and the values include that. These atoms have lost at least half of their shortest bonds to their own crystal, and are bonded to the other: 1 F of BaF₂ (from Ba to Zr)."]}, "run_times": ["structure search with the learned potential PET-MAD and D3 (225 atoms): 694 s on 16 vCPUs (AMD EPYC).", "r²SCAN+rVV10 potentials and edges of a bulk crystal in our DFT code, 2 runs (3 to 12 atoms): 5 to 10 s each on 16 vCPUs (AMD EPYC).", "HSE06 band edges of a bulk crystal in our DFT code, 2 runs (3 to 12 atoms): 6 to 9 s each on 16 vCPUs (AMD EPYC).", "r²SCAN+rVV10 relaxation of a slab in our DFT code, 3 runs (81 to 225 atoms): 73 to 742 s each on 16 vCPUs (AMD EPYC, Intel Xeon).", "r²SCAN+rVV10 single point of a slab in our DFT code, 3 runs (81 to 225 atoms): 35 to 255 s each on 16 vCPUs (AMD EPYC, Intel Xeon)."]}